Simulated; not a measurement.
{"subject": "a clean grain boundary", "material": "WC (WC type)", "boundary": "Σ19 (32-50) twin boundary", "method": "Plane-wave PAW DFT in our DFT code, at 0 K, without vibrations or spin–orbit coupling. The cell is a periodic bicrystal of 80 atoms, with two equivalent boundaries about 12 Å apart. r²SCAN relaxed its atoms (to 0.01 eV/Å, from a shaken start in place of the program's test for saddles) and its third vector, with the other two held at r²SCAN's bulk lattice. The boundary's energy is the bicrystal's excess over the perfect crystal, on the same k-points in the plane. The work of separation is the energy to part one boundary into two faces in the same repeat, so it has no plastic work and no larger reconstruction. The faces are as the cut leaves them, and may keep part of the boundary. r²SCAN relaxed the faces on a coarser mesh, and their energy is on the bicrystal's. The values in PBEsol and RPBE are single points on r²SCAN's structures, scaled evenly to each method's own bulk volume. The bicrystal's mesh has 96 k-points, a Gaussian smearing of 0.15 eV is extrapolated to none, and the smooth cutoff's middle is 450 eV in r²SCAN, 450 eV in PBEsol and 450 eV in RPBE. The search for lower electronic states was on for these energies.", "search": "Potentials only proposed the structures. 6,304 trials, many with annealing, varied the grains' slide and the boundary's number of atoms, in repeats of up to 2 coincidence cells, at the crystal's own composition. Most ran on the learned potential NEP89, and the learned potential PET-MAD ranked the best. The first two searches, which were independent, did not end on the same energy. r²SCAN relaxed 4 candidates, and this is the lowest that ended soundly, or the simplest within 0.003 J/m² plus 0.7% of it. The cut is the weakest that the potential found among 75 flat and wavy ones.", "lab_check": "Our energies of conducting compounds' boundaries have no lab check, as we found no usable measurement.", "our_tests": "These are of samples from all our crystals. Of 62 boundaries searched again, about three times as long and from other seeds, 4 fell by 3 to 5% in energy and no other by over 1%. In 30, grains 1.7 times as thick changed the energy by 1.3% on average (at most 6.5%), and the excess volume by 0.03 Å (10% of its mean). Relaxing 13 again, with no symmetry and the program's own tolerances and test for saddles, left 12 within 0.5%, while one grain of the other transformed. On six, VASP's r²SCAN was within 3% of our DFT code's in the work of separation, and in the energy within 4%, or 0.003 J/m² for a twin of 0.02.", "doubts": ["Its work of separation is an upper bound, as a larger repeat or a further search may find a weaker cut."], "geometry": {"relation": "The upper grain is the lower one turned by 180° about the boundary's normal.", "disorientation_deg": 46.8, "lower_grain's_directions": {"x": "[0001]", "y": "[7-810]"}, "r²SCAN_lattice_constants_A": [2.913, 2.913, 2.836], "in_series": ["twins by 180° on planes through [0001], at 13.2° (twice the plane's angle to (11-20))", "twins by 180° about the boundary's normal"]}, "boundary_energy_J_m2": {"r²SCAN": 3.683, "PBEsol": 3.67, "RPBE": 3.372}, "work_of_separation_J_m2": {"r²SCAN": 4.56, "PBEsol": 4.82, "RPBE": 3.8}, "agreement": "The methods agree on the sign of the boundary's energy, and span 8% of r²SCAN's value. The methods agree on the sign of the work of separation, and span 22% of r²SCAN's value.", "r²SCAN_plain_faces": {"about": "r²SCAN relaxed the perfect crystal's slab, 14 Å thick or more and in its smallest repeat, at the flat cut on this plane that the potential found weakest. Where the grains' planes differ, it's the mean of their two slabs. The work to those faces is the work of that cleaving less the boundary's energy.", "work_of_cleaving_the_perfect_crystal_J_m2": 8.2, "work_of_separation_to_those_faces_J_m2": 4.51}, "r²SCAN_form": {"about": "A bond joins unlike atoms within 2.75 Å, so any between like atoms go uncounted. An atom is disturbed if its nearest shells, of twelve or more atoms, lie, as a root mean square, over a tenth of the shortest bond from their places in either grain. A hole's radius is the distance from its middle to the nearest nucleus. Counts are for one boundary.", "excess_volume_A3_per_A2": 0.15, "repeat_in_coincidence_cells": 1, "repeat's_area_A2": 36.0, "the_boundary's_plane_is": "no mirror or glide plane", "disturbed_atoms_per_nm2": 55.6, "net_bonds_missing_per_nm2": 13.9, "bonds_cut_in_separation_per_nm2": 13.9, "shortest_distances_A": {"bicrystal": {"C–C": 2.45, "C–W": 2.04, "W–W": 2.73}, "bulk": {"C–C": 2.84, "C–W": 2.2, "W–W": 2.84}}, "roomiest_hole's_radius_A": {"bicrystal": 1.98, "bulk": 1.82}}, "r²SCAN_sites": {"about": "The 12 most disturbed of the boundary's unlike sites, and then the bulk's.", "columns": ["element", "height_over_the_boundary_A", "in_each_repeat", "bonds", "shortest_bond_A", "mean_bond_A", "voronoi_volume_A3", "bader_charge_e"], "rows": [["C", -1.21, 1, 5, 2.04, 2.09, 9.4, -1.35], ["C", 0.74, 1, 5, 2.08, 2.11, 9.8, -1.36], ["W", -0.7, 1, 4, 2.11, 2.13, 11.4, 1.06], ["C", -0.22, 1, 5, 2.11, 2.17, 11.3, -1.36], ["W", -1.04, 1, 5, 2.09, 2.14, 12.2, 1.27], ["C", 0.96, 1, 5, 2.13, 2.23, 11.3, -1.28], ["W", 0.61, 1, 5, 2.13, 2.19, 12.5, 1.32], ["W", 0.5, 1, 5, 2.04, 2.14, 11.1, 1.29], ["W", 1.63, 1, 5, 2.14, 2.17, 10.7, 1.21], ["C", -1.38, 1, 5, 2.14, 2.15, 10.9, -1.44], ["W", -1.4, 1, 7, 2.14, 2.26, 10.1, 1.73], ["C", 1.85, 1, 6, 2.17, 2.17, 9.9, -1.49], ["W", "bulk", null, 6, 2.2, 2.2, 10.4, 1.49], ["C", "bulk", null, 6, 2.2, 2.2, 10.4, -1.49]]}, "r²SCAN_other_forms": [{"repeat_in_coincidence_cells": 1, "boundary_energy_J_m2": 3.816, "excess_volume_A3_per_A2": 0.26}, {"repeat_in_coincidence_cells": 2, "boundary_energy_J_m2": 4.185, "excess_volume_A3_per_A2": 0.29}], "r²SCAN_structure": {"about": "The relaxed bicrystal, in Cartesian Å. One boundary lies at z = 11.72, and the other at about 0.", "cell": [[2.836, 0.0, 0.0], [0.0, 12.696, 0.0], [0.0, 0.0, 23.447]], "atoms": ["W 2.13 10.62 0.50", "W 2.13 3.08 0.61", "C 0.71 12.21 0.74", "C 0.71 4.62 0.96", "W 2.13 8.04 1.63", "C 0.71 9.67 1.85", "W 2.13 0.36 2.00", "C 0.71 2.07 2.05", "W 2.13 5.34 2.45", "C 0.71 6.99 2.83", "W 2.13 10.40 3.33", "C 0.71 12.08 3.42", "W 2.13 2.72 3.65", "C 0.71 4.37 3.83", "W 2.13 7.70 4.42", "C 0.71 9.37 4.65", "W 2.13 0.05 4.92", "C 0.71 1.73 5.03", "W 2.13 5.05 5.42", "C 0.71 6.71 5.73", "W 2.13 10.05 6.17", "C 0.71 11.73 6.28", "W 2.13 2.39 6.56", "C 0.71 4.06 6.75", "W 2.13 7.39 7.31", "C 0.71 9.05 7.53", "W 2.13 12.38 7.79", "C 0.71 1.36 7.88", "W 2.13 4.74 8.29", "C 0.71 6.41 8.66", "W 2.13 9.70 9.11", "C 0.71 11.38 9.19", "W 2.13 2.02 9.42", "C 0.71 3.70 9.56", "W 2.13 7.08 10.32", "C 0.71 8.69 10.35", "C 0.71 0.95 10.52", "W 2.13 12.08 10.68", "W 2.13 4.39 11.03", "C 0.71 5.88 11.50", "W 0.71 2.08 12.22", "W 0.71 9.62 12.33", "C 2.13 0.48 12.46", "C 2.13 8.08 12.69", "W 0.71 4.65 13.35", "C 2.13 3.03 13.57", "W 0.71 12.33 13.72", "C 2.13 10.62 13.77", "W 0.71 7.35 14.17", "C 2.13 5.70 14.56", "W 0.71 2.30 15.05", "C 2.13 0.62 15.15", "W 0.71 9.98 15.37", "C 2.13 8.32 15.56", "W 0.71 4.99 16.14", "C 2.13 3.33 16.37", "W 0.71 12.65 16.64", "C 2.13 10.97 16.75", "W 0.71 7.64 17.14", "C 2.13 5.99 17.46", "W 0.71 2.65 17.89", "C 2.13 0.97 18.01", "W 0.71 10.31 18.28", "C 2.13 8.63 18.47", "W 0.71 5.31 19.04", "C 2.13 3.64 19.26", "W 0.71 0.31 19.52", "C 2.13 11.33 19.60", "W 0.71 7.95 20.01", "C 2.13 6.29 20.39", "W 0.71 3.00 20.83", "C 2.13 1.32 20.92", "W 0.71 10.68 21.14", "C 2.13 8.99 21.28", "W 0.71 5.62 22.04", "C 2.13 4.01 22.07", "C 2.13 11.74 22.24", "W 0.71 0.62 22.40", "W 0.71 8.31 22.75", "C 2.13 6.81 23.22"]}, "notes_on_the_results": {"doubts": ["In r²SCAN and RPBE the cleaved cell is spin-polarised."]}, "run_times": ["search for the boundary's low forms, on the learned potential NEP89 (in LAMMPS) and the learned potential PET-MAD, 6 runs: 901 to 1,291 s each on 16 vCPUs (AMD EPYC, Intel Xeon).", "r²SCAN relaxation of the bulk, in our DFT code (2 atoms): 23 s on 16 vCPUs (AMD EPYC).", "r²SCAN relaxation of one form of the boundary, with single points of it and of the perfect crystal, in our DFT code, 3 runs (80 to 84 atoms): 359 to 657 s each on 16 vCPUs (Intel Xeon).", "r²SCAN relaxation of one form of the boundary, with single points of it and of the perfect crystal, in our DFT code (172 atoms): 48 s on one H100.", "r²SCAN single points of the bicrystal and the perfect crystal, in our DFT code, 3 runs (80 to 172 atoms): 44 to 66 s each on one H100.", "search for the weakest cut, on the learned potential PET-MAD (80 atoms): 100 s on 16 vCPUs (Intel Xeon).", "r²SCAN relaxation and single point of the cleaved cell, in our DFT code, 2 runs (50 to 80 atoms): 123 to 189 s each on one H100.", "PBEsol relaxation of the bulk, in our DFT code (2 atoms): 26 s on 16 vCPUs (AMD EPYC).", "PBEsol single points of the bicrystal and the perfect crystal, in our DFT code (80 atoms): 20 s on one H100.", "PBEsol single point of the cleaved cell, in our DFT code (80 atoms): 32 s on one H100.", "RPBE relaxation of the bulk, in our DFT code (2 atoms): 22 s on 16 vCPUs (AMD EPYC).", "RPBE single points of the bicrystal and the perfect crystal, in our DFT code (80 atoms): 25 s on one H100.", "RPBE single point of the cleaved cell, in our DFT code (80 atoms): 42 s on one H100.", "search for the perfect crystal's weakest flat cut, on the learned potential PET-MAD (50 atoms): 31 s on 8 vCPUs (AMD EPYC)."]}